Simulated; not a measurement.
{"formula": "CaBi3Ru4O14", "space_group": "C2", "property": "Bader charges", "method": {"name": "r²SCAN, with Bader's analysis of the density", "program": "our DFT code", "known_error": "In our tests on over 100 crystals, our DFT code's and VASP's mean charges of an element differed by 0.01 e in the median, and by about 0.3 e at most, in perchlorates, where our DFT code's match a calculation with all the electrons."}, "notes": ["Sites are numbered by element in the order of the structure's list, and are given only where an element's atoms differ by 0.05 e or more.", "A Bader charge is not an oxidation state: in a salt it's usually smaller, and in an alloy it also counts how the atoms share the space.", "Our own script averages the atoms' charges, and gives any maximum of the density on a bond between two like atoms of a non-metal or metalloid to those atoms.", "Electrons between the atoms, as in an electride, count as an atom's unless the density has a maximum there.", "The values leave out spin–orbit coupling.", "The remaining notes are on the crystal's structure and ground state.", "Without a U, r²SCAN can turn an insulating oxide or halide with moments into a metal.", "The magnetic orders were compared without spin–orbit coupling, which is strong on Ru, and can change which is lowest.", "r²SCAN can give a metal moments that are too large, or that the real one lacks, and can choose the wrong order."], "caution": "The crystal's structure or ground state is in some doubt; see the notes after the results.", "values": {"mean_charges_e": {"Ca": 1.62, "Bi": 2.01, "Ru": 1.93, "O": -1.1}, "charges_of_unlike_sites_e": {"Ru1": 1.92, "Ru2": 1.9, "Ru3": 1.95, "O1": -1.06, "O2": -1.05, "O3": -1.31, "O4": -1.06, "O5": -1.06, "O6": -1.07, "O7": -1.08}, "mean_basin_volumes_Å3": {"Ca": 11.6, "Bi": 16.5, "Ru": 10.7, "O": 12.0}}, "structure": {"cell": {"a": 12.572, "b": 7.291, "c": 7.257, "beta": 125.1}, "sites": [["Ca", "2a", 0, 0, 0], ["Bi", "2b", 0, 0.9947, 0.5], ["Bi", "4c", 0.2415, 0.2641, 0.9897], ["Ru", "2a", 0, 0.5051, 0], ["Ru", "2b", 0, 0.5045, 0.5], ["Ru", "4c", 0.2496, 0.7546, 0.4991], ["O", "4c", 0.0773, 0.5009, 0.8264], ["O", "4c", 0.1234, 0.7057, 0.5739], ["O", "4c", 0.1238, 0.0066, 0.8774], ["O", "4c", 0.1255, 0.3056, 0.5788], ["O", "4c", 0.1281, 0.7007, 0.1776], ["O", "4c", 0.1288, 0.3086, 0.1762], ["O", "4c", 0.1715, 0.0045, 0.4258]], "relaxed_in": "r²SCAN", "starting_structure": "a guess, made by putting other elements into another crystal's structure, and relaxing or resizing it with learned potentials"}, "ground_state": {"method": "r²SCAN", "program": "our DFT code", "energy_above_hull_meV_per_atom": 0, "magnetic_order": "ferrimagnetic", "kind_of_order_is_decided_in_this_method": false}, "notes_on_the_results": {"notes": ["The remaining notes are on the crystal's structure and ground state.", "The crystal's relaxation began in space group P1 with 22 atoms in the primitive cell, and ended within 0.03 Å of the higher symmetry of space group C2.", "The magnetic order is undecided, since the lowest states are too close to rank with confidence."]}, "run_times": {"this_property": ["Our DFT code, r²SCAN single point with Bader charges (22 atoms, 392 k-points, spin-polarised): 4.5 min on 16 vCPUs (AMD EPYC)."]}}